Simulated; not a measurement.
{"material": "Pnma CaSnO₃(100) on Pnnm CaBr₂(010)", "family": "junctions of semiconductors and insulators", "design": {"substrate": "CaBr2", "film": "CaSnO3", "fit": 1}, "method": "One abrupt interface between two stoichiometric slabs in vacuum, at 0 K, with the film strained to the substrate. Indices are on the axes of each space group's standard setting. Each crystal was relaxed beforehand in r²SCAN+rVV10 in VASP. The learned potential PET-MAD ranked its faces and endings, and with D3 chose the arrangement, and but for magnetic metals and some other magnets set the film's thinning and inner displacements and each slab's far face, which DFT holds as they are. r²SCAN+rVV10 in our DFT code (PAW, 480 eV, dipole correction) relaxed up to 6 Å on each side of the interface, and the same atoms of each slab alone, for up to three pairs of endings. The values are those of the pair with the highest work of separation less the cost of its two cuts, which is the potential's less what the bare slabs gain in DFT. Band edges are those of the unstrained bulk crystals in HSE06, plus any spin–orbit shift from r²SCAN in VASP, lined up by the atoms' potentials in each slab's middle, and followed to the interface along any field there.", "check_against_measurements": {"summary": "The valence offsets were compared with published measurements on 103 pairs, whatever face was measured, and the conduction offsets on 40, many of them derived from measured gaps. They were 0.91 and 0.93 eV off (root mean square). Half of the valence offsets were within 0.38 eV, but 19 missed by over 1 eV, and the worst by 3.9 eV. Sorted afterwards, those with a face that is said to be made neutral by a partly filled plane, or with a warning of a field, did no better than predicting no change, and those with a gap of over 6 eV were about 1.2 eV off. The work and the dipole are unchecked. About a fifth of the library was added after this comparison: most of its magnets, ordered alloys and semimetals, every crystal of over 24 atoms, and those with Pr, Nd or a noble gas.", "properties": {"valence offset": {"bar": "missed, with a mean error in a change of 0.92 eV, against a bar of 0.35 and 1.76 for predicting no change", "least_change_taken_as_resolved": "0.95 eV"}, "conduction offset": {"bar": "missed, with a mean error in a change of 0.70 eV, against a bar of 0.35 and 1.42 for predicting no change", "least_change_taken_as_resolved": "0.95 eV"}}}, "warnings": ["Nothing tests how far the two crystals would react in time, or whether this interface could be grown. Other faces, endings or oxygen contents can give very different values."], "caution": "Some of these results are doubtful; see the notes after them.", "substrate": {"formula": "CaBr2", "space_group": "Pnnm", "lattice_lengths_A": [6.596, 6.896, 4.333], "face": "(010)", "cells_in_the_ending": 1, "outer_planes_before_relaxing": "Br, Ca at 1.2 Å, Br at 2.4 Å", "on_the_relaxed_bare_face": "each element's outermost atom lies at a depth of 0.0 Å for Br and 1.3 Å for Ca", "hse06_gap_eV": 5.89, "r2scan_rvv10_gap_without_spin_orbit_coupling_eV": 5.06, "spin_orbit_coupling_included": true, "bare_ionisation_energy_eV": 8.03, "bare_electron_affinity_eV": 2.14}, "film": {"formula": "CaSnO3", "space_group": "Pnma", "lattice_lengths_A": [5.683, 7.885, 5.51], "face": "(100)", "cells_in_the_ending": 1, "outer_planes_before_relaxing": "O₂, CaO at 0.9 Å, Sn₂O at 1.2 Å, Ca at 1.4 Å", "on_the_relaxed_bare_face": "each element's outermost atom lies at a depth of 0.0 Å for O, 0.6 Å for Ca and 1.1 Å for Sn", "note": "The lattice lengths are the unstrained crystal's, and the bare levels the strained film's.", "hse06_gap_eV": 4.21, "r2scan_rvv10_gap_without_spin_orbit_coupling_eV": 3.25, "spin_orbit_coupling_included": true, "bare_ionisation_energy_eV": 8.09, "bare_electron_affinity_eV": 3.89}, "fit": "2 cells of CaSnO₃(100) on 3 of CaBr₂(010), with [010] along [101], in 85.7 Å² and 194 atoms; the film is strained by +2.9% and −4.1% in the plane and +0.6% along its normal", "values": {"valence_offset_eV": -0.88, "conduction_offset_eV": -2.56, "work_of_separation_J_per_m2": 1.04, "shortest_distance_across_A": 2.25, "interface_dipole_eV": -0.82, "alignment": "staggered (type II), with the lower conduction edge in CaSnO₃ and the higher valence edge in CaBr₂"}, "standard_errors": {}, "definitions": {"valence_offset_eV": "The film's valence edge less the substrate's.", "conduction_offset_eV": "The film's conduction edge less the substrate's.", "work_of_separation_J_per_m2": "The energy to part the interface into two relaxed slabs, with the film still strained.", "shortest_distance_across_A": "The shortest distance between an atom of the substrate and one of the film.", "interface_dipole_eV": "How far joining raises the film's levels against the substrate's, from where a common vacuum level puts them."}, "search": ["the learned potential PET-MAD, with D3's dispersion, relaxed 32 placings, and has a work of separation of 1.07 J/m² for this one", "CaBr₂ ends, before relaxing and in one cell of its face, in Br, Ca at 1.2 Å, Br at 2.4 Å", "CaSnO₃ ends, before relaxing and in one cell of its face, in O₂, CaO at 0.9 Å, Sn₂O at 1.2 Å, Ca at 1.4 Å"], "other_endings": [], "bonding": "shortest distance across 2.25 Å (O–Ca, the film's atom first); contacts within 1.17 times their covalent radii and 0.7 Å of both atoms' shortest: O–Ca 5.8 per nm² at 2.25–2.73 Å, Sn–Br 3.5 per nm² at 2.70–2.79 Å, Ca–Br 3.5 per nm² at 2.83–3.31 Å", "structure": {"cell_A": [[4.333, 6.596, 0.0], [-8.666, 6.596, 0.0], [0.0, 0.0, 53.76]], "symbols": "Br Ca Br Br Ca Br Br Ca Br Br Ca Br Br Ca Br Br Ca Br Br Ca Br Br Ca Br Br Ca Br Br Ca Br Br Ca Br Br Ca Br Br Ca Br Br Ca Br Br Ca Br Br Ca Br Br Ca Br Br Ca Br O O Ca O Sn Sn O Ca O O O O Ca O Sn Sn O Ca O O O O Ca O Sn Sn O Ca O O O O Ca O Sn Sn O Ca O O O O Ca O Sn Sn O Ca O O O O Ca O Sn Sn O Ca O O O O Ca O Sn Sn O Ca O O O O Ca O Sn Sn O Ca O O O O Ca O Sn Sn O Ca O O O O Ca O Sn Sn O Ca O O O O Ca O Sn Sn O Ca O O O O Ca O Sn Sn O Ca O O O O Ca O Sn Sn O Ca O O O O Ca O Sn Sn O Ca O O", "substrate_atoms": 54, "positions_from_the_learned_potential_A": [[-4.33, 11.15, 6.88], [-2.16, 9.94, 8.19], [-4.33, 8.19, 9.16], [-6.5, 4.98, 10.52], [-4.33, 6.59, 11.55], [-2.17, 8.08, 12.74], [-4.33, 11.38, 13.79], [-2.17, 9.89, 14.99], [-4.33, 8.41, 16.19], [-6.5, 5.11, 17.24], [-4.33, 6.6, 18.44], [-2.17, 8.08, 19.64], [-4.33, 11.38, 20.69], [-2.02, 9.78, 21.96], [-4.32, 8.78, 23.42], [-5.93, 5.05, 24.04], [-3.71, 6.69, 26.18], [-0.61, 7.97, 26.37], [0.01, 4.56, 6.88], [2.17, 3.35, 8.19], [0.0, 1.6, 9.16], [2.17, 4.98, 10.52], [-4.33, 13.19, 11.55], [-6.5, 8.08, 12.74], [-0.0, 4.78, 13.79], [-6.5, 9.89, 14.99], [0.0, 1.81, 16.19], [2.17, 5.11, 17.24], [0.0, 0.0, 18.44], [-6.5, 8.08, 19.64], [-0.0, 4.78, 20.69], [-6.52, 9.85, 21.85], [-0.03, 1.77, 23.06], [1.65, 5.2, 23.84], [-4.28, 12.31, 24.19], [-7.43, 7.36, 26.3], [-4.33, 4.56, 6.88], [-2.16, 3.35, 8.19], [0.0, 8.19, 9.16], [-2.16, 4.98, 10.52], [0.0, 6.59, 11.55], [2.17, 8.08, 12.74], [-4.33, 4.78, 13.79], [-2.17, 3.3, 14.99], [-0.0, 8.41, 16.19], [-2.17, 5.11, 17.24], [-0.0, 6.6, 18.44], [2.17, 8.08, 19.64], [-4.33, 4.78, 20.69], [-2.24, 3.36, 22.01], [0.07, 8.24, 22.86], [-2.12, 4.63, 24.7], [0.3, 3.72, 26.13], [-4.92, 10.7, 26.44], [-7.1, 6.91, 46.88], [-4.78, 10.45, 46.86], [-5.28, 8.18, 46.27], [-1.36, 10.01, 46.2], [-1.82, 8.05, 45.81], [-4.08, 4.59, 45.8], [1.56, 2.89, 45.79], [-3.02, 11.46, 45.82], [-5.23, 6.01, 44.85], [-3.5, 8.64, 44.81], [-7.89, 6.97, 44.09], [-5.3, 10.97, 44.02], [-3.06, 6.45, 43.37], [-2.53, 10.94, 43.32], [-4.08, 9.64, 43.07], [-6.26, 6.3, 43.07], [-5.63, 8.29, 42.9], [3.52, 6.24, 42.66], [-4.69, 5.71, 41.89], [-3.03, 8.29, 41.9], [-7.33, 6.63, 41.33], [-4.68, 10.65, 41.36], [-5.12, 7.88, 40.52], [-1.31, 9.95, 40.42], [-1.92, 7.97, 40.19], [-4.08, 4.68, 40.19], [-6.86, 9.29, 39.97], [-3.04, 11.36, 39.87], [-5.16, 6.02, 39.05], [-3.48, 8.59, 39.03], [-7.82, 6.95, 38.5], [-5.16, 10.97, 38.47], [-3.04, 6.41, 37.66], [-2.53, 10.94, 37.56], [-4.08, 9.62, 37.33], [-6.25, 6.32, 37.33], [-5.64, 8.3, 37.11], [3.54, 6.23, 37.01], [-4.68, 5.7, 36.17], [-3.0, 8.28, 36.2], [-7.33, 6.63, 35.61], [-4.68, 10.65, 35.64], [-5.12, 7.88, 34.8], [-1.31, 9.95, 34.7], [-1.92, 7.97, 34.48], [-4.08, 4.68, 34.48], [-6.86, 9.29, 34.25], [-3.04, 11.36, 34.15], [-5.16, 6.02, 33.34], [-3.48, 8.59, 33.31], [-7.82, 6.94, 32.77], [-5.15, 10.96, 32.75], [-3.03, 6.45, 32.01], [-2.51, 10.95, 31.81], [-4.06, 9.62, 31.59], [-6.25, 6.34, 31.62], [-5.62, 8.3, 31.39], [3.54, 6.22, 31.3], [-4.62, 5.74, 30.54], [-2.91, 8.26, 30.53], [-7.26, 6.63, 29.8], [-4.6, 10.64, 29.84], [-5.14, 7.83, 29.07], [-1.23, 9.89, 29.01], [-1.92, 7.9, 28.74], [-4.06, 4.71, 28.92], [-6.83, 9.29, 28.66], [-2.86, 11.31, 28.33], [-5.15, 5.75, 27.65], [-3.49, 8.36, 27.66], [-2.77, 3.62, 46.88], [-0.44, 7.15, 46.86], [-0.95, 4.88, 46.27], [2.97, 6.71, 46.2], [2.51, 4.75, 45.81], [0.25, 1.29, 45.8], [-2.77, 6.19, 45.79], [1.31, 8.17, 45.82], [-0.9, 2.72, 44.85], [0.83, 5.34, 44.81], [-3.56, 3.68, 44.09], [-0.97, 7.67, 44.02], [1.27, 3.15, 43.37], [1.8, 7.64, 43.32], [0.25, 6.34, 43.07], [-1.93, 3.0, 43.07], [-1.3, 4.99, 42.9], [-0.82, 9.53, 42.66], [-0.36, 2.42, 41.89], [1.3, 4.99, 41.9], [-3.0, 3.33, 41.33], [-0.35, 7.35, 41.36], [-0.79, 4.58, 40.52], [3.03, 6.66, 40.42], [2.42, 4.67, 40.19], [0.25, 1.38, 40.19], [-2.53, 5.99, 39.97], [1.29, 8.06, 39.87], [-0.83, 2.72, 39.05], [0.85, 5.3, 39.03], [-3.48, 3.65, 38.5], [-0.83, 7.67, 38.47], [1.29, 3.12, 37.66], [1.81, 7.64, 37.56], [0.25, 6.32, 37.33], [-1.92, 3.03, 37.33], [-1.31, 5.01, 37.11], [-0.79, 9.53, 37.01], [-0.35, 2.41, 36.17], [1.33, 4.98, 36.2], [-3.0, 3.33, 35.61], [-0.35, 7.35, 35.64], [-0.79, 4.58, 34.8], [3.03, 6.66, 34.7], [2.42, 4.67, 34.48], [0.25, 1.38, 34.48], [-2.53, 5.99, 34.25], [1.29, 8.06, 34.15], [-0.83, 2.72, 33.34], [0.85, 5.3, 33.31], [-3.5, 3.63, 32.77], [-0.83, 7.64, 32.75], [1.32, 3.11, 31.97], [1.79, 7.65, 31.82], [0.25, 6.31, 31.61], [-1.92, 3.03, 31.63], [-1.32, 5.01, 31.38], [-0.82, 9.47, 31.31], [-0.32, 2.37, 30.57], [1.42, 4.99, 30.57], [-2.97, 3.27, 29.84], [-0.31, 7.27, 29.83], [-0.75, 4.56, 29.12], [3.15, 6.59, 28.94], [2.4, 4.64, 28.8], [0.24, 1.48, 28.83], [-2.44, 5.84, 28.36], [1.43, 7.9, 28.34], [-0.96, 2.65, 27.74], [0.89, 5.24, 27.68]], "relaxed_positions_A": [[-4.33, 11.15, 6.88], [-2.16, 9.94, 8.19], [-4.33, 8.19, 9.16], [-6.5, 4.98, 10.52], [-4.33, 6.59, 11.55], [-2.17, 8.08, 12.74], [-4.33, 11.38, 13.79], [-2.17, 9.89, 14.99], [-4.33, 8.41, 16.19], [-6.5, 5.11, 17.24], [-4.33, 6.6, 18.44], [-2.17, 8.08, 19.64], [-4.33, 11.38, 20.69], [-2.02, 9.77, 21.93], [-4.32, 8.8, 23.44], [-5.92, 5.05, 24.06], [-3.75, 6.72, 26.13], [-0.62, 7.96, 26.34], [0.01, 4.56, 6.88], [2.17, 3.35, 8.19], [0.0, 1.6, 9.16], [2.17, 4.98, 10.52], [-4.33, 13.19, 11.55], [-6.5, 8.08, 12.74], [0.0, 4.78, 13.79], [-6.5, 9.89, 14.99], [0.0, 1.81, 16.19], [2.17, 5.11, 17.24], [0.0, 0.0, 18.44], [-6.5, 8.08, 19.64], [0.0, 4.78, 20.69], [-6.54, 9.86, 21.82], [-0.03, 1.78, 23.1], [1.64, 5.21, 23.84], [-4.28, 12.28, 24.11], [-7.43, 7.34, 26.3], [-4.33, 4.56, 6.88], [-2.16, 3.35, 8.19], [0.0, 8.19, 9.16], [-2.16, 4.98, 10.52], [0.0, 6.59, 11.55], [2.17, 8.08, 12.74], [-4.33, 4.78, 13.79], [-2.17, 3.3, 14.99], [0.0, 8.41, 16.19], [-2.17, 5.11, 17.24], [0.0, 6.6, 18.44], [2.17, 8.08, 19.64], [-4.33, 4.78, 20.69], [-2.24, 3.35, 21.98], [0.07, 8.24, 22.86], [-2.15, 4.62, 24.73], [0.3, 3.73, 26.1], [-4.94, 10.71, 26.42], [-7.09, 6.9, 46.85], [-4.77, 10.44, 46.83], [-5.27, 8.17, 46.25], [-1.35, 10.0, 46.17], [-1.81, 8.04, 45.78], [-4.07, 4.58, 45.77], [1.57, 2.88, 45.77], [-3.01, 11.45, 45.8], [-5.22, 6.0, 44.83], [-3.49, 8.63, 44.79], [-7.88, 6.96, 44.06], [-5.29, 10.96, 44.0], [-3.05, 6.44, 43.35], [-2.52, 10.93, 43.3], [-4.07, 9.63, 43.04], [-6.25, 6.29, 43.04], [-5.62, 8.28, 42.88], [3.53, 6.23, 42.63], [-4.68, 5.71, 41.86], [-3.02, 8.28, 41.87], [-7.32, 6.62, 41.3], [-4.67, 10.64, 41.33], [-5.11, 7.87, 40.49], [-1.29, 9.94, 40.39], [-1.9, 7.96, 40.17], [-4.07, 4.67, 40.17], [-6.85, 9.28, 39.94], [-3.03, 11.35, 39.84], [-5.15, 6.01, 39.03], [-3.47, 8.58, 39.0], [-7.81, 6.94, 38.47], [-5.15, 10.96, 38.45], [-3.03, 6.4, 37.63], [-2.51, 10.93, 37.53], [-4.07, 9.61, 37.31], [-6.24, 6.31, 37.31], [-5.63, 8.3, 37.08], [3.56, 6.22, 36.98], [-4.67, 5.7, 36.14], [-2.99, 8.27, 36.17], [-7.32, 6.62, 35.59], [-4.67, 10.64, 35.61], [-5.11, 7.87, 34.78], [-1.29, 9.94, 34.67], [-1.9, 7.96, 34.45], [-4.07, 4.67, 34.45], [-6.85, 9.28, 34.23], [-3.03, 11.35, 34.12], [-5.15, 6.01, 33.31], [-3.47, 8.58, 33.28], [-7.81, 6.92, 32.75], [-5.14, 10.95, 32.73], [-3.02, 6.45, 31.98], [-2.5, 10.94, 31.8], [-4.05, 9.61, 31.56], [-6.24, 6.32, 31.59], [-5.61, 8.29, 31.38], [3.56, 6.21, 31.26], [-4.61, 5.73, 30.52], [-2.9, 8.26, 30.51], [-7.26, 6.62, 29.79], [-4.59, 10.65, 29.83], [-5.14, 7.82, 29.05], [-1.22, 9.89, 28.98], [-1.92, 7.9, 28.71], [-4.05, 4.71, 28.89], [-6.82, 9.28, 28.67], [-2.85, 11.31, 28.3], [-5.15, 5.75, 27.64], [-3.5, 8.36, 27.65], [-2.76, 3.61, 46.85], [-0.43, 7.14, 46.83], [-0.94, 4.87, 46.25], [2.98, 6.7, 46.17], [2.53, 4.74, 45.78], [0.27, 1.28, 45.77], [-2.76, 6.18, 45.77], [1.33, 8.16, 45.8], [-0.89, 2.71, 44.83], [0.84, 5.33, 44.79], [-3.54, 3.67, 44.06], [-0.96, 7.66, 44.0], [1.28, 3.14, 43.35], [1.81, 7.63, 43.3], [0.27, 6.33, 43.04], [-1.92, 2.99, 43.04], [-1.29, 4.98, 42.88], [-0.81, 9.53, 42.63], [-0.35, 2.41, 41.86], [1.32, 4.98, 41.87], [-2.99, 3.32, 41.3], [-0.33, 7.34, 41.33], [-0.78, 4.58, 40.49], [3.04, 6.65, 40.39], [2.43, 4.67, 40.17], [0.26, 1.37, 40.17], [-2.51, 5.98, 39.94], [1.3, 8.05, 39.84], [-0.82, 2.71, 39.03], [0.86, 5.29, 39.0], [-3.47, 3.64, 38.47], [-0.82, 7.66, 38.45], [1.3, 3.11, 37.63], [1.82, 7.63, 37.53], [0.26, 6.31, 37.31], [-1.9, 3.02, 37.31], [-1.29, 5.0, 37.08], [-0.78, 9.52, 36.98], [-0.34, 2.4, 36.14], [1.35, 4.97, 36.17], [-2.99, 3.32, 35.59], [-0.33, 7.34, 35.61], [-0.78, 4.58, 34.78], [3.04, 6.65, 34.67], [2.43, 4.67, 34.45], [0.26, 1.37, 34.45], [-2.51, 5.98, 34.23], [1.3, 8.05, 34.12], [-0.82, 2.71, 33.31], [0.86, 5.29, 33.28], [-3.49, 3.61, 32.76], [-0.82, 7.63, 32.73], [1.33, 3.11, 31.94], [1.8, 7.64, 31.8], [0.26, 6.3, 31.58], [-1.92, 3.02, 31.6], [-1.31, 5.0, 31.37], [-0.8, 9.45, 31.27], [-0.32, 2.36, 30.54], [1.43, 4.99, 30.54], [-2.97, 3.26, 29.82], [-0.31, 7.27, 29.81], [-0.75, 4.56, 29.09], [3.16, 6.59, 28.91], [2.41, 4.63, 28.77], [0.25, 1.47, 28.8], [-2.44, 5.84, 28.36], [1.43, 7.89, 28.29], [-0.96, 2.65, 27.72], [0.89, 5.24, 27.67]], "largest_force_eV_per_A": 0.049}, "notes_on_the_results": {"warnings": ["The joined cell has rearranged, moving an atom of Br in CaBr₂ by 4.3 Å, and another search could end elsewhere.", "The crystals have begun to react or mix, and the values include that. These atoms have lost at least half of their shortest bonds to their own crystal, and are bonded to the other: 1 Br of CaBr₂ (from Ca to Sn)."]}, "run_times": ["structure search with the learned potential PET-MAD and D3 (194 atoms): 405 s on 16 vCPUs (Intel Xeon).", "r²SCAN+rVV10 potentials and edges of a bulk crystal in our DFT code, 2 runs (6 to 20 atoms): 4 to 6 s each on 16 vCPUs (AMD EPYC).", "HSE06 band edges of a bulk crystal in our DFT code (6 atoms): 7 s on 16 vCPUs (AMD EPYC).", "HSE06 band edges of a bulk crystal in our DFT code (20 atoms): 8 s on 60 vCPUs (AMD EPYC).", "r²SCAN+rVV10 relaxation of a slab in our DFT code, 3 runs (54 to 194 atoms): 27 to 574 s each on 16 vCPUs (AMD EPYC, Intel Xeon).", "r²SCAN+rVV10 single point of a slab in our DFT code, 3 runs (54 to 194 atoms): 35 to 349 s each on 16 vCPUs (AMD EPYC, Intel Xeon)."]}